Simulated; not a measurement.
{"formula": "KAuCO3", "space_group": "Ibca", "property": "band gap", "method": {"name": "HSE06, without phonons or spin–orbit coupling, but for the values that name the coupling", "program": "dft", "known_error": "In our tests on 150 semiconductors to which it gave 1 to 4 eV, HSE06 missed the measured gap by 0.3 eV on average, and was up to about 1 eV too narrow in ionic ones."}, "notes": ["HSE06's band edges were sought on its k-mesh, at points where the ground state's bands lie at or near their edges, and where its own levels pointed to a narrower gap. So a place that symmetry doesn't fix is usually taken from those bands, and is only rough.", "The change that spin–orbit coupling makes to the gap is from HSE06 made self-consistent with it.", "In our tests on 16 gaps under 4 eV, HSE06 with the coupling was 0.2 eV narrower than measured on average, and it can be 1 eV narrower in an ionic crystal.", "Coordinates of k are in the reciprocal axes of the conventional cell."], "values": {"band_gap_eV": 3.2, "gap_type": "indirect", "valence_top_at": "near k = (0.4, 0, 0)", "conduction_bottom_at": "Γ", "least_direct_gap_eV": 3.3, "least_direct_gap_at": "near k = (0, 0.07, 0)", "band_gap_with_spin_orbit_eV": 3.1, "least_direct_gap_with_spin_orbit_eV": 3.16}, "structure": {"cell": {"a": 5.695, "b": 5.96, "c": 20.456}, "sites": [["K", "8e", 0, 0.25, 0.1801], ["Au", "8d", 0.25, 0.1434, 0], ["C", "8e", 0, 0.25, 0.3731], ["O", "8e", 0, 0.25, 0.3109], ["O", "16f", 0.1529, 0.1258, 0.9029]], "relaxed_in": "r²SCAN", "starting_structure": "a guess, made by putting other elements into another crystal's structure, and relaxing or resizing it with learned potentials"}, "ground_state": {"method": "r²SCAN", "program": "dft", "energy_above_hull_meV_per_atom": 0, "band_gap_eV": 2.25, "band_gap_with_spin_orbit_eV": 2.16, "magnetic_order": "none"}, "run_times": {"this_property": ["HSE06 single point with band energies, 2 runs (24 atoms): 18 s (9 k-points, bands at 2 k-points) and 53 s (32 k-points, bands at 5 k-points) on 16 vCPUs (Intel Xeon).", "HSE06+SOC single point with band energies (24 atoms, 9 k-points, bands at 2 k-points): 80 s on 32 vCPUs (Intel Xeon).", "Together these used 62 vCPU-minutes."]}}